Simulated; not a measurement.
{"material": "Pm-3m ScPd₃(110) on Fdd2 Sr₃As₄(010)", "family": "metals on semiconductors and insulators", "design": {"substrate": "Sr3As4", "film": "ScPd3", "fit": 1}, "method": "One abrupt interface between two stoichiometric slabs in vacuum, at 0 K, with the film strained to the substrate. Indices are on the axes of each space group's standard setting. Each crystal was relaxed beforehand in r²SCAN+rVV10 in VASP. The learned potential PET-MAD ranked its faces and endings, and with D3 chose the arrangement, and but for magnetic metals and some other magnets set the film's thinning and inner displacements and each slab's far face, which DFT holds as they are. r²SCAN+rVV10 in our DFT code (PAW, 480 eV, dipole correction) relaxed up to 6 Å on each side of the interface, and the same atoms of each slab alone, for up to three pairs of endings. The values are those of the pair with the highest work of separation less the cost of its two cuts, which is the potential's less what the bare slabs gain in DFT. Band edges are those of the unstrained bulk crystals in HSE06, plus any spin–orbit shift from r²SCAN in VASP, lined up by the atoms' potentials in each slab's middle, and followed to the interface along any field there.", "check_against_measurements": {"summary": "The barriers were compared with published measurements on 249 pairs, whatever face was measured and with a pair's two barriers related by its measured gap, and were 0.45 eV off for electrons and 0.53 for holes (root mean square), with the largest misses on wide gaps. Their differences between two substrates under one metal beat predicting none, though for electrons only narrowly without the gaps of over 5 eV, but those between two metals on one substrate didn't: they were 0.44 eV off against 0.38, though 70% of those measured at 0.2 eV or more had the right sign. The works were compared with those of 62 pairs, mostly from liquid drops on ceramics or glass and then raised by 28% (the median by which the solid metals' calculated surface energies exceed their liquids' measured surface tensions), and were 0.76 J/m² too high on average, most of all on nitrides, SiC and diamond, and their differences were worse than predicting none (1.04 against 0.54 J/m²). The dipole is unchecked. Where two metals' barriers were calculated to differ by 0.65 eV or more, the measured difference was typically a third of that, so a ranking of metals is the calculation's, and may not hold in real contacts. The 25 electron barriers that were calculated at 0.6 eV or less, with 1.5 eV or more for holes, were 0.5 eV too low on average. About a fifth of the library was added after this comparison: most of its magnets, ordered alloys and semimetals, every crystal of over 24 atoms, and those with Pr, Nd or a noble gas. Eleven electron barriers with those metals, seven of them Cr's, were then 0.77 eV off, or 0.43 without Cr on BN, which was 2.2 eV too low. Three more were stopped unfinished.", "properties": {"electron barrier": {"bar": "missed, with an error in a change of substrate of 0.63 eV, against a bar of 0.40 and 1.31 for predicting no change", "least_change_taken_as_resolved": "0.65 eV"}, "hole barrier": {"bar": "missed, with an error in a change of substrate of 0.80 eV, against a bar of 0.40 and 1.71 for predicting no change", "least_change_taken_as_resolved": "0.8 eV"}}, "failed": {"a barrier's change between two metals on one substrate": "an error of 0.44 eV, against a bar of 0.40 and 0.38 for predicting no change", "work of separation": "an error in a change of 1.04 J/m², against a bar of 0.45 and 0.54 for predicting no change"}}, "known_limit": "Against measurements of liquid metals on crystals with a gap, this method's works of separation did worse than predicting no change. They are those of ideal, clean faces, and can be many times the measured ones, above all on diamond, SiC and nitrides. Our DFT code often warns that a k-mesh, which is shifted off Γ, lacks the crystal's symmetry. For 107 bulk crystals with that warning, the HSE06 gaps were within 0.1 eV of VASP's. Its effect on the slabs is untested.", "warnings": ["Nothing tests how far the two crystals would react in time, or whether this interface could be grown. Other faces, endings or oxygen contents can give very different values."], "caution": "Some of these results are doubtful; see the notes after them.", "substrate": {"formula": "Sr3As4", "space_group": "Fdd2", "lattice_lengths_A": [14.872, 17.891, 5.984], "face": "(010)", "cells_in_the_ending": 1, "outer_planes_before_relaxing": "SrAs, SrAs₂ at 1.5 Å, SrAs at 2.9 Å", "on_the_relaxed_bare_face": "each element's outermost atom lies at a depth of 0.0 Å for As and 0.0 Å for Sr", "hse06_gap_eV": 1.13, "r2scan_rvv10_gap_without_spin_orbit_coupling_eV": 0.83, "spin_orbit_coupling_included": true, "bare_ionisation_energy_eV": 3.77, "bare_electron_affinity_eV": 2.64}, "film": {"formula": "ScPd3", "space_group": "Pm-3m", "lattice_lengths_A": [3.966, 3.966, 3.966], "face": "(110)", "cells_in_the_ending": 1, "outer_planes_before_relaxing": "Pd₂, ScPd at 1.4 Å, Pd₂ at 2.8 Å", "on_the_relaxed_bare_face": "each element's outermost atom lies at a depth of 0.0 Å for Pd and 1.3 Å for Sc", "note": "The lattice lengths are the unstrained crystal's, and the bare levels the strained film's.", "bare_work_function_eV": 4.51}, "fit": "4 cells of ScPd₃(110) on 2 of Sr₃As₄(010), with [001] along [101], in 89.0 Å² and 150 atoms; the film is strained by +2.3% and −2.3% in the plane and +0.2% along its normal", "values": {"electron_barrier_eV": 0.46, "hole_barrier_eV": 0.67, "work_of_separation_J_per_m2": 1.96, "shortest_distance_across_A": 2.41, "interface_dipole_eV": 1.41}, "standard_errors": {}, "definitions": {"electron_barrier_eV": "The substrate's conduction edge less the Fermi level.", "hole_barrier_eV": "The Fermi level less the substrate's valence edge.", "work_of_separation_J_per_m2": "The energy to part the interface into two relaxed slabs, with the film still strained.", "shortest_distance_across_A": "The shortest distance between an atom of the substrate and one of the film.", "interface_dipole_eV": "How far joining raises the film's levels against the substrate's, from where a common vacuum level puts them."}, "search": ["the learned potential PET-MAD, with D3's dispersion, relaxed 32 placings of 3 pairs of endings, and has a work of separation of 1.99 J/m² for this one", "Sr₃As₄ ends, before relaxing and in one cell of its face, in SrAs, SrAs₂ at 1.5 Å, SrAs at 2.9 Å", "ScPd₃ ends, before relaxing and in one cell of its face, in Pd₂, ScPd at 1.4 Å, Pd₂ at 2.8 Å"], "other_endings": ["in the same DFT with ScPd₃ ending in Pd, ScPd at 1.4 Å, Pd₂ at 2.8 Å (the cut goes through a plane of Pd₂, and leaves it partly filled, with Pd), which ranks 0.31 J/m² behind: electron barrier 0.36 eV, hole barrier 0.77 eV, dipole +1.17 eV and work of separation 1.84 J/m², with a bare work function of 4.16 eV for ScPd₃ and Pd–As nearest across (its joined cell's furthest atom, of Pd, moved 2.59 Å; less sure, for a rearranged joined cell and the start of a reaction or of mixing)", "in the same DFT with ScPd₃ ending in ScPd, Pd₂ at 1.4 Å, ScPd at 2.8 Å, which ranks 0.34 J/m² behind: electron barrier 0.30 eV, hole barrier 0.83 eV, dipole +0.82 eV and work of separation 1.62 J/m², with a bare work function of 3.76 eV for ScPd₃ and Pd–As nearest across (its joined cell's furthest atom, of Sr, moved 2.19 Å; less sure, for a rearranged joined cell and the start of a reaction or of mixing)"], "bonding": "shortest distance across 2.41 Å (Pd–As, the film's atom first); contacts within 1.17 times their covalent radii and 0.7 Å of both atoms' shortest: Pd–As 12.4 per nm² at 2.41–2.89 Å, Pd–Sr 9.0 per nm² at 2.72–3.26 Å, Sc–As 2.2 per nm² at 2.72–2.89 Å, Sc–Sr 1.1 per nm² at 3.80 Å", "structure": {"cell_A": [[2.992, 7.436, 0.0], [-8.975, 7.436, 0.0], [0.0, 0.0, 48.0]], "symbols": "Sr As As Sr As As Sr Sr As As Sr As As Sr Sr As As Sr As As Sr Sr As As Sr As As Sr Sr As As Sr As As Sr Sr As As Sr As As Sr Sr As As Sr As As Sr Sr As As Sr As As Sr Sr As As Sr As As Sr Sr As As Sr As As Sr Sc Pd Pd Pd Sc Pd Pd Pd Sc Pd Pd Pd Sc Pd Pd Pd Sc Pd Pd Pd Sc Pd Pd Pd Sc Pd Pd Pd Sc Pd Pd Pd Sc Pd Pd Pd Sc Pd Pd Pd Sc Pd Pd Pd Sc Pd Pd Pd Sc Pd Pd Pd Sc Pd Pd Pd Sc Pd Pd Pd Sc Pd Pd Pd Sc Pd Pd Pd Sc Pd Pd Pd Sc Pd Pd Pd Sc Pd Pd Pd", "substrate_atoms": 70, "positions_from_the_learned_potential_A": [[1.48, 3.94, 6.79], [-1.53, 4.97, 6.7], [-6.03, 8.73, 7.91], [-5.98, 14.81, 8.26], [-0.03, 6.24, 8.18], [-7.56, 9.88, 9.53], [-4.6, 11.14, 9.6], [-6.16, 7.48, 11.11], [-6.11, 13.56, 11.18], [-4.47, 9.88, 12.55], [-7.47, 11.15, 12.59], [-1.48, 5.0, 12.63], [-6.09, 8.71, 14.02], [2.84, 7.4, 14.07], [-4.64, 11.12, 15.58], [1.39, 4.99, 15.64], [0.01, 1.28, 17.02], [-5.98, 7.44, 17.06], [-5.97, 13.59, 17.11], [-4.6, 9.88, 18.49], [1.35, 3.75, 18.55], [-3.14, 7.47, 20.05], [-0.11, 6.16, 20.11], [-7.47, 9.88, 21.49], [-1.49, 3.72, 21.54], [1.51, 5.0, 21.58], [-0.15, 1.26, 22.92], [-0.23, 7.38, 23.12], [1.33, 3.58, 24.44], [-1.62, 5.01, 24.64], [-5.91, 8.78, 25.88], [2.88, 7.33, 25.71], [0.13, 5.5, 26.49], [-7.8, 9.35, 27.47], [-4.89, 11.63, 27.17], [-4.5, 3.94, 6.79], [-4.53, 12.41, 6.7], [-0.05, 8.73, 7.91], [-2.99, 7.37, 8.26], [-6.02, 6.24, 8.18], [-1.58, 9.88, 9.53], [-1.61, 3.7, 9.6], [-0.17, 7.48, 11.11], [-3.12, 6.13, 11.18], [-1.48, 2.44, 12.55], [-4.48, 3.72, 12.59], [-4.47, 12.43, 12.63], [-0.11, 8.71, 14.02], [-3.14, 7.4, 14.07], [-1.65, 3.69, 15.58], [-4.6, 4.99, 15.64], [-2.98, 8.71, 17.02], [0.01, 7.44, 17.06], [-2.98, 6.16, 17.11], [-1.61, 2.44, 18.49], [-1.65, 11.19, 18.55], [2.84, 7.47, 20.05], [-6.09, 6.16, 20.11], [-1.48, 9.88, 21.49], [-4.48, 11.15, 21.54], [-4.47, 5.0, 21.58], [-3.06, 8.75, 23.04], [-6.05, 7.48, 22.95], [-1.72, 11.23, 24.49], [-4.56, 12.56, 24.35], [-0.05, 7.87, 26.66], [-3.04, 7.27, 26.52], [-5.96, 6.34, 26.04], [-1.81, 11.03, 27.64], [-1.8, 3.06, 26.98], [-3.28, 7.43, 41.22], [-0.66, 6.5, 41.3], [-2.72, 5.12, 40.07], [-5.33, 6.03, 40.07], [-5.9, 8.36, 38.6], [-3.28, 7.43, 38.61], [-5.34, 6.04, 37.21], [-2.71, 5.11, 37.21], [-3.28, 7.43, 35.82], [-5.9, 8.36, 35.82], [-2.72, 5.11, 34.42], [-5.33, 6.04, 34.42], [-5.89, 8.34, 33.02], [-3.28, 7.43, 33.03], [-5.34, 6.01, 31.6], [-2.69, 5.1, 31.66], [-3.28, 7.4, 30.26], [-5.8, 8.28, 30.21], [-2.84, 5.06, 28.9], [-5.44, 5.91, 28.67], [-1.78, 11.15, 41.22], [-2.16, 2.78, 41.3], [-1.23, 8.83, 40.07], [-3.83, 9.75, 40.07], [-4.4, 12.08, 38.6], [-1.78, 11.15, 38.61], [-3.84, 9.75, 37.21], [-1.22, 8.83, 37.21], [-1.78, 11.15, 35.82], [-4.4, 12.08, 35.82], [-1.22, 8.82, 34.42], [-3.84, 9.75, 34.42], [-4.4, 12.09, 33.04], [-1.78, 11.15, 33.06], [-3.85, 9.76, 31.68], [-1.23, 8.83, 31.61], [-1.8, 11.15, 30.36], [-4.49, 12.11, 30.24], [-1.15, 8.84, 28.76], [-3.73, 9.73, 28.95], [0.46, 1.85, 41.22], [-5.9, 8.36, 41.3], [-7.96, 6.97, 40.07], [1.4, 7.89, 40.07], [-2.16, 2.78, 38.6], [0.46, 1.85, 38.61], [1.39, 7.89, 37.21], [-7.95, 6.97, 37.21], [0.46, 1.85, 35.82], [-2.16, 2.78, 35.82], [-7.95, 6.97, 34.42], [1.4, 7.89, 34.42], [-2.14, 2.78, 33.02], [0.46, 1.86, 33.04], [1.38, 7.88, 31.61], [-7.94, 6.98, 31.63], [0.41, 1.82, 30.32], [-2.1, 2.79, 30.25], [-7.9, 7.12, 28.8], [1.38, 7.85, 28.8], [1.96, 5.57, 41.22], [-4.4, 12.08, 41.3], [-6.46, 10.69, 40.07], [-0.09, 4.17, 40.07], [-0.66, 6.5, 38.6], [1.96, 5.57, 38.61], [-0.1, 4.18, 37.21], [-6.45, 10.68, 37.21], [1.96, 5.57, 35.82], [-0.66, 6.5, 35.82], [-6.46, 10.68, 34.42], [-0.1, 4.18, 34.42], [-0.66, 6.5, 33.0], [1.95, 5.58, 33.02], [-0.06, 4.2, 31.58], [-6.44, 10.67, 31.72], [1.98, 5.64, 30.21], [-0.73, 6.53, 30.19], [-6.54, 10.6, 29.1], [-0.04, 4.37, 28.78]], "relaxed_positions_A": [[1.48, 3.94, 6.79], [-1.53, 4.97, 6.7], [-6.03, 8.73, 7.91], [-5.98, 14.81, 8.26], [-0.03, 6.24, 8.18], [-7.56, 9.88, 9.53], [-4.6, 11.14, 9.6], [-6.16, 7.48, 11.11], [-6.11, 13.56, 11.18], [-4.47, 9.88, 12.55], [-7.47, 11.15, 12.59], [-1.48, 5.0, 12.63], [-6.09, 8.71, 14.02], [2.84, 7.4, 14.07], [-4.64, 11.12, 15.58], [1.39, 4.99, 15.64], [0.01, 1.28, 17.02], [-5.98, 7.44, 17.06], [-5.97, 13.59, 17.11], [-4.6, 9.88, 18.49], [1.35, 3.75, 18.55], [-3.14, 7.47, 20.05], [-0.11, 6.16, 20.11], [-7.47, 9.88, 21.49], [-1.49, 3.72, 21.54], [1.51, 5.0, 21.58], [-0.14, 1.26, 22.91], [-0.22, 7.37, 23.13], [1.33, 3.57, 24.45], [-1.63, 4.97, 24.62], [-5.99, 8.79, 25.99], [2.89, 7.33, 25.71], [0.12, 5.55, 26.46], [-7.96, 9.4, 27.52], [-4.87, 11.64, 27.18], [-4.5, 3.94, 6.79], [-4.53, 12.41, 6.7], [-0.05, 8.73, 7.91], [-2.99, 7.37, 8.26], [-6.02, 6.24, 8.18], [-1.58, 9.88, 9.53], [-1.61, 3.7, 9.6], [-0.17, 7.48, 11.11], [-3.12, 6.13, 11.18], [-1.48, 2.44, 12.55], [-4.48, 3.72, 12.59], [-4.47, 12.43, 12.63], [-0.11, 8.71, 14.02], [-3.14, 7.4, 14.07], [-1.65, 3.69, 15.58], [-4.6, 4.99, 15.64], [-2.98, 8.71, 17.02], [0.01, 7.44, 17.06], [-2.98, 6.16, 17.11], [-1.61, 2.44, 18.49], [-1.65, 11.19, 18.55], [2.84, 7.47, 20.05], [-6.09, 6.16, 20.11], [-1.48, 9.88, 21.49], [-4.48, 11.15, 21.54], [-4.47, 5.0, 21.58], [-3.06, 8.71, 23.01], [-6.06, 7.46, 22.98], [-1.74, 11.21, 24.5], [-4.58, 12.52, 24.34], [-0.07, 7.91, 26.61], [-3.04, 7.28, 26.49], [-6.0, 6.36, 26.12], [-1.82, 11.02, 27.67], [-1.85, 3.08, 27.0], [-3.25, 7.42, 41.21], [-0.64, 6.49, 41.29], [-2.7, 5.1, 40.06], [-5.31, 6.02, 40.06], [-5.88, 8.35, 38.59], [-3.26, 7.42, 38.6], [-5.32, 6.02, 37.2], [-2.69, 5.1, 37.2], [-3.26, 7.42, 35.81], [-5.87, 8.35, 35.81], [-2.7, 5.1, 34.41], [-5.31, 6.02, 34.41], [-5.87, 8.33, 33.03], [-3.25, 7.41, 33.01], [-5.31, 6.0, 31.58], [-2.66, 5.08, 31.65], [-3.25, 7.39, 30.28], [-5.76, 8.28, 30.22], [-2.77, 5.1, 28.9], [-5.41, 5.89, 28.72], [-1.76, 11.14, 41.21], [-2.13, 2.77, 41.29], [-1.21, 8.82, 40.06], [-3.81, 9.74, 40.06], [-4.38, 12.07, 38.59], [-1.76, 11.14, 38.6], [-3.82, 9.74, 37.2], [-1.2, 8.81, 37.2], [-1.76, 11.14, 35.81], [-4.38, 12.07, 35.81], [-1.2, 8.81, 34.41], [-3.82, 9.74, 34.41], [-4.39, 12.08, 33.05], [-1.75, 11.14, 33.05], [-3.83, 9.76, 31.66], [-1.21, 8.81, 31.59], [-1.76, 11.14, 30.39], [-4.47, 12.09, 30.22], [-1.09, 8.82, 28.79], [-3.7, 9.71, 28.95], [0.49, 1.84, 41.21], [-5.87, 8.35, 41.29], [-7.94, 6.96, 40.06], [1.42, 7.88, 40.06], [-2.14, 2.77, 38.59], [0.48, 1.84, 38.6], [1.42, 7.88, 37.2], [-7.93, 6.96, 37.2], [0.48, 1.84, 35.81], [-2.13, 2.77, 35.81], [-7.93, 6.95, 34.41], [1.42, 7.88, 34.41], [-2.12, 2.76, 33.04], [0.48, 1.84, 33.03], [1.4, 7.87, 31.59], [-7.91, 6.96, 31.61], [0.44, 1.81, 30.36], [-2.07, 2.78, 30.21], [-7.86, 7.12, 28.8], [1.43, 7.82, 28.76], [1.98, 5.56, 41.21], [-4.38, 12.07, 41.29], [-6.44, 10.68, 40.06], [-0.07, 4.16, 40.06], [-0.64, 6.49, 38.59], [1.98, 5.56, 38.6], [-0.08, 4.17, 37.2], [-6.43, 10.67, 37.2], [1.98, 5.56, 35.81], [-0.64, 6.49, 35.81], [-6.44, 10.67, 34.41], [-0.08, 4.17, 34.41], [-0.63, 6.49, 33.02], [1.97, 5.57, 33.01], [-0.04, 4.2, 31.55], [-6.43, 10.66, 31.69], [2.01, 5.62, 30.24], [-0.68, 6.52, 30.17], [-6.51, 10.56, 29.06], [0.01, 4.38, 28.74]], "largest_force_eV_per_A": 0.028}, "notes_on_the_results": {"warnings": ["The crystals have begun to react or mix, and the values include that. These atoms have lost at least half of their shortest bonds to their own crystal, and are bonded to the other: 2 As of Sr₃As₄ (from As to Pd)."]}, "run_times": ["structure search with the learned potential PET-MAD and D3 (150 atoms): 566 s on 16 vCPUs (AMD EPYC).", "r²SCAN+rVV10 potentials and edges of a bulk crystal in our DFT code (14 atoms): 22 s on 16 vCPUs (AMD EPYC).", "HSE06 band edges of a bulk crystal in our DFT code (14 atoms): 25 s on 16 vCPUs (AMD EPYC).", "r²SCAN+rVV10 relaxation of a slab in our DFT code, 7 runs (70 to 150 atoms): 72 to 746 s each on 16 vCPUs (AMD EPYC, Intel Xeon).", "r²SCAN+rVV10 single point of a slab in our DFT code, 3 runs (150 atoms): 244 to 471 s each on 60 vCPUs (AMD EPYC, Intel Xeon).", "r²SCAN+rVV10 single point of a slab in our DFT code, 4 runs (70 to 80 atoms): 43 to 150 s each on 16 vCPUs (AMD EPYC)."]}